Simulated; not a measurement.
{"material": "Pm-3m CoAl(100) on I-4 ZnAl₂Te₄(100)", "family": "metals on semiconductors and insulators", "design": {"substrate": "ZnAl2Te4", "film": "CoAl", "fit": 1}, "method": "One abrupt interface between two stoichiometric slabs in vacuum, at 0 K, with the film strained to the substrate. Indices are on the axes of each space group's standard setting. Each crystal was relaxed beforehand in r²SCAN+rVV10 in VASP. The learned potential PET-MAD ranked its faces and endings, and with D3 chose the arrangement, and but for magnetic metals and some other magnets set the film's thinning and inner displacements and each slab's far face, which DFT holds as they are. r²SCAN+rVV10 in our DFT code (PAW, 480 eV, dipole correction) relaxed up to 6 Å on each side of the interface, and the same atoms of each slab alone, for up to three pairs of endings. The values are those of the pair with the highest work of separation less the cost of its two cuts, which is the potential's less what the bare slabs gain in DFT. Band edges are those of the unstrained bulk crystals in HSE06, plus any spin–orbit shift from r²SCAN in VASP, lined up by the atoms' potentials in each slab's middle, and followed to the interface along any field there.", "check_against_measurements": {"summary": "The barriers were compared with published measurements on 249 pairs, whatever face was measured and with a pair's two barriers related by its measured gap, and were 0.45 eV off for electrons and 0.53 for holes (root mean square), with the largest misses on wide gaps. Their differences between two substrates under one metal beat predicting none, though for electrons only narrowly without the gaps of over 5 eV, but those between two metals on one substrate didn't: they were 0.44 eV off against 0.38, though 70% of those measured at 0.2 eV or more had the right sign. The works were compared with those of 62 pairs, mostly from liquid drops on ceramics or glass and then raised by 28% (the median by which the solid metals' calculated surface energies exceed their liquids' measured surface tensions), and were 0.76 J/m² too high on average, most of all on nitrides, SiC and diamond, and their differences were worse than predicting none (1.04 against 0.54 J/m²). The dipole is unchecked. Where two metals' barriers were calculated to differ by 0.65 eV or more, the measured difference was typically a third of that, so a ranking of metals is the calculation's, and may not hold in real contacts. The 25 electron barriers that were calculated at 0.6 eV or less, with 1.5 eV or more for holes, were 0.5 eV too low on average. About a fifth of the library was added after this comparison: most of its magnets, ordered alloys and semimetals, every crystal of over 24 atoms, and those with Pr, Nd or a noble gas. Eleven electron barriers with those metals, seven of them Cr's, were then 0.77 eV off, or 0.43 without Cr on BN, which was 2.2 eV too low. Three more were stopped unfinished.", "properties": {"electron barrier": {"bar": "missed, with an error in a change of substrate of 0.63 eV, against a bar of 0.40 and 1.31 for predicting no change", "least_change_taken_as_resolved": "0.65 eV"}, "hole barrier": {"bar": "missed, with an error in a change of substrate of 0.80 eV, against a bar of 0.40 and 1.71 for predicting no change", "least_change_taken_as_resolved": "0.8 eV"}}, "failed": {"a barrier's change between two metals on one substrate": "an error of 0.44 eV, against a bar of 0.40 and 0.38 for predicting no change", "work of separation": "an error in a change of 1.04 J/m², against a bar of 0.45 and 0.54 for predicting no change"}}, "known_limit": "Against measurements of liquid metals on crystals with a gap, this method's works of separation did worse than predicting no change. They are those of ideal, clean faces, and can be many times the measured ones, above all on diamond, SiC and nitrides. Our DFT code often warns that a k-mesh, which is shifted off Γ, lacks the crystal's symmetry. For 107 bulk crystals with that warning, the HSE06 gaps were within 0.1 eV of VASP's. Its effect on the slabs is untested.", "warnings": ["Nothing tests how far the two crystals would react in time, or whether this interface could be grown. Other faces, endings or oxygen contents can give very different values."], "caution": "Some of these results are doubtful; see the notes after them.", "substrate": {"formula": "ZnAl2Te4", "space_group": "I-4", "lattice_lengths_A": [6.006, 6.006, 11.836], "face": "(100)", "cells_in_the_ending": 1, "outer_planes_before_relaxing": "Te₂, ZnAl₂ at 1.6 Å (the cut goes through a plane of Te₄, and leaves it partly filled, with Te₂)", "on_the_relaxed_bare_face": "each element's outermost atom lies at a depth of 0.0 Å for Te, 1.5 Å for Al and 2.0 Å for Zn", "hse06_gap_eV": 2.2, "r2scan_rvv10_gap_without_spin_orbit_coupling_eV": 2.06, "spin_orbit_coupling_included": true, "bare_ionisation_energy_eV": 6.1, "bare_electron_affinity_eV": 3.9}, "film": {"formula": "CoAl", "space_group": "Pm-3m", "lattice_lengths_A": [2.817, 2.817, 2.817], "face": "(100)", "cells_in_the_ending": 1, "outer_planes_before_relaxing": "Co, Al at 1.4 Å, Co at 2.8 Å", "on_the_relaxed_bare_face": "each element's outermost atom lies at a depth of 0.0 Å for Co and 1.3 Å for Al", "note": "The lattice lengths are the unstrained crystal's, and the bare levels the strained film's.", "bare_work_function_eV": 4.31}, "fit": "18 cells of CoAl(100) on 2 of ZnAl₂Te₄(100), with [01-1] along [001], in 142.2 Å² and 264 atoms; the film is strained by +0.5% and −0.9% in the plane and +0.4% along its normal", "values": {"electron_barrier_eV": 1.81, "hole_barrier_eV": 0.38, "work_of_separation_J_per_m2": 2.71, "shortest_distance_across_A": 2.31, "interface_dipole_eV": -1.4}, "standard_errors": {}, "definitions": {"electron_barrier_eV": "The substrate's conduction edge less the Fermi level.", "hole_barrier_eV": "The Fermi level less the substrate's valence edge.", "work_of_separation_J_per_m2": "The energy to part the interface into two relaxed slabs, with the film still strained.", "shortest_distance_across_A": "The shortest distance between an atom of the substrate and one of the film.", "interface_dipole_eV": "How far joining raises the film's levels against the substrate's, from where a common vacuum level puts them."}, "search": ["the learned potential PET-MAD, with D3's dispersion, relaxed 32 placings of 2 pairs of endings, and has a work of separation of 2.68 J/m² for this one", "ZnAl₂Te₄ ends, before relaxing and in one cell of its face, in Te₂, ZnAl₂ at 1.6 Å (the cut goes through a plane of Te₄, and leaves it partly filled, with Te₂)", "CoAl ends, before relaxing and in one cell of its face, in Co, Al at 1.4 Å, Co at 2.8 Å"], "other_endings": [], "bonding": "shortest distance across 2.31 Å (Co–Al, the film's atom first); contacts within 1.17 times their covalent radii and 0.7 Å of both atoms' shortest: Co–Al 11.3 per nm² at 2.31–2.61 Å, Co–Zn 4.9 per nm² at 2.38–2.63 Å, Co–Te 16.2 per nm² at 2.40–3.02 Å, Al–Zn 0.7 per nm² at 2.77 Å, Al–Al 2.8 per nm² at 2.78–2.83 Å, Al–Te 0.7 per nm² at 3.00 Å", "structure": {"cell_A": [[0.0, 11.836, 0.0], [-12.012, 0.0, 0.0], [0.0, 0.0, 44.8]], "symbols": "Te Te Zn Al Al Te Te Te Te Zn Al Al Te Te Te Te Zn Al Al Te Te Te Te Zn Al Al Te Te Te Te Zn Al Al Te Te Te Te Zn Al Al Te Te Te Te Zn Al Al Te Te Te Te Zn Al Al Te Te Te Te Zn Al Al Te Te Te Te Zn Al Al Te Te Te Te Zn Al Al Te Te Te Te Zn Al Al Te Te Al Co Al Co Al Co Al Co Al Co Al Co Al Co Al Co Al Co Al Co Al Co Al Co Al Co Al Co Al Co Al Co Al Co Al Co Al Co Al Co Al Co Al Co Al Co Al Co Al Co Al Co Al Co Al Co Al Co Al Co Al Co Al Co Al Co Al Co Al Co Al Co Al Co Al Co Al Co Al Co Al Co Al Co Al Co Al Co Al Co Al Co Al Co Al Co Al Co Al Co Al Co Al Co Al Co Al Co Al Co Al Co Al Co Al Co Al Co Al Co Al Co Al Co Al Co Al Co Al Co Al Co Al Co Al Co Al Co Al Co Al Co Al Co Al Co Al Co Al Co Al Co Al Co Al Co Al Co Al Co Al Co Al Co Al Co Al Co Al Co Al Co Al Co Al Co Al Co Al Co", "substrate_atoms": 84, "positions_from_the_learned_potential_A": [[-1.45, 7.34, 6.7], [-4.56, 10.41, 6.78], [-2.6, 6.43, 8.73], [-3.41, 11.36, 8.8], [-6.04, 8.82, 8.2], [-4.58, 1.6, 9.8], [-1.42, 4.35, 9.83], [-1.49, 10.21, 10.02], [-4.52, 7.56, 10.03], [-6.01, 0.03, 11.44], [-6.0, 5.9, 11.43], [-2.99, 2.97, 11.43], [-1.57, 7.49, 12.84], [-4.42, 10.27, 12.86], [-4.59, 4.35, 13.0], [-1.43, 1.57, 13.02], [-3.0, 5.92, 14.43], [-3.0, 0.0, 14.43], [-6.01, 8.88, 14.43], [-4.57, 1.57, 15.85], [-1.41, 4.35, 15.87], [-1.59, 10.27, 16.0], [-4.44, 7.49, 16.02], [-6.01, 0.0, 17.44], [-6.01, 5.92, 17.44], [-3.0, 2.96, 17.44], [-1.57, 7.49, 18.85], [-4.42, 10.27, 18.87], [-4.59, 4.35, 19.01], [-1.43, 1.57, 19.03], [-3.11, 6.06, 20.34], [-2.74, 11.57, 20.61], [-5.98, 8.81, 20.35], [-4.08, 0.99, 23.14], [-1.66, 4.56, 21.81], [-1.03, 10.15, 22.1], [-3.99, 8.15, 21.82], [-4.88, 9.6, 24.04], [-7.18, 7.9, 24.06], [-2.96, 3.76, 24.05], [-4.82, 5.82, 23.85], [-0.93, 1.62, 23.85], [-7.46, 7.34, 6.7], [-10.57, 10.41, 6.78], [-8.61, 6.43, 8.73], [-9.42, 11.36, 8.8], [-0.04, 8.82, 8.2], [-10.58, 1.6, 9.8], [-7.42, 4.35, 9.83], [-7.5, 10.21, 10.02], [-10.53, 7.56, 10.03], [-0.0, 0.03, 11.44], [-12.01, 5.9, 11.43], [-9.0, 2.97, 11.43], [-7.58, 7.49, 12.84], [-10.42, 10.27, 12.86], [-10.6, 4.35, 13.0], [-7.44, 1.57, 13.02], [-9.01, 5.92, 14.43], [-9.01, 0.0, 14.43], [0.0, 8.88, 14.43], [-10.58, 1.57, 15.85], [-7.42, 4.35, 15.87], [-7.6, 10.27, 16.0], [-10.44, 7.49, 16.02], [0.0, 0.0, 17.44], [0.0, 5.92, 17.44], [-9.01, 2.96, 17.44], [-7.58, 7.49, 18.85], [-10.42, 10.27, 18.87], [-10.6, 4.35, 19.01], [-7.44, 1.57, 19.03], [-9.82, 6.72, 20.36], [-8.92, 11.68, 20.35], [-11.65, 8.49, 20.44], [-9.88, 1.28, 22.17], [-7.86, 5.72, 22.53], [-8.03, 9.56, 21.73], [-10.92, 7.85, 23.89], [-10.87, 11.4, 23.91], [-1.11, 5.82, 24.1], [-7.11, 3.66, 24.14], [-10.66, 3.97, 23.88], [-7.14, 11.83, 23.91], [-0.97, 1.82, 38.1], [-2.97, 1.82, 36.77], [-0.97, 1.82, 35.32], [-2.97, 1.82, 33.92], [-0.97, 1.82, 32.52], [-2.97, 1.82, 31.11], [-0.98, 1.82, 29.7], [-2.98, 1.81, 28.27], [-0.97, 1.8, 26.9], [-2.97, 1.77, 25.36], [-0.97, 9.71, 38.1], [-2.97, 9.71, 36.77], [-0.97, 9.71, 35.32], [-2.97, 9.71, 33.92], [-0.97, 9.71, 32.52], [-2.97, 9.71, 31.11], [-0.97, 9.71, 29.71], [-2.97, 9.71, 28.3], [-0.94, 9.7, 26.87], [-2.87, 9.73, 25.49], [-10.98, 11.68, 38.1], [-0.97, 11.68, 36.77], [-10.98, 11.68, 35.32], [-0.97, 11.68, 33.92], [-10.98, 11.68, 32.52], [-0.97, 11.68, 31.11], [-10.98, 11.68, 29.71], [-0.97, 11.67, 28.32], [-10.98, 11.7, 26.86], [-0.92, 11.69, 25.53], [-8.98, 1.82, 38.1], [-10.98, 1.82, 36.77], [-8.98, 1.82, 35.32], [-10.98, 1.82, 33.92], [-8.98, 1.82, 32.52], [-10.98, 1.82, 31.11], [-8.97, 1.82, 29.71], [-10.98, 1.81, 28.33], [-8.98, 1.81, 26.87], [-11.01, 1.91, 25.49], [-0.97, 5.77, 38.1], [-2.97, 5.76, 36.77], [-0.97, 5.76, 35.32], [-2.97, 5.77, 33.92], [-0.97, 5.77, 32.52], [-2.97, 5.77, 31.11], [-0.98, 5.76, 29.71], [-2.97, 5.76, 28.3], [-0.98, 5.76, 26.89], [-3.0, 5.73, 25.53], [-10.98, 7.74, 38.1], [-0.97, 7.74, 36.77], [-10.98, 7.74, 35.32], [-0.97, 7.74, 33.92], [-10.98, 7.74, 32.52], [-0.97, 7.74, 31.11], [-10.98, 7.74, 29.72], [-0.99, 7.74, 28.33], [-10.99, 7.74, 26.97], [-0.9, 7.72, 25.52], [-8.98, 9.71, 38.1], [-10.98, 9.71, 36.77], [-8.98, 9.71, 35.32], [-10.98, 9.71, 33.92], [-8.98, 9.71, 32.52], [-10.98, 9.71, 31.11], [-8.97, 9.71, 29.7], [-10.97, 9.72, 28.33], [-8.97, 9.71, 26.85], [-10.97, 9.68, 25.57], [-6.98, 11.68, 38.1], [-8.98, 11.68, 36.77], [-6.98, 11.68, 35.32], [-8.98, 11.68, 33.92], [-6.97, 11.68, 32.52], [-8.98, 11.68, 31.11], [-6.97, 11.68, 29.7], [-8.98, 11.69, 28.33], [-6.96, 11.69, 26.92], [-8.96, 11.68, 25.56], [-4.97, 1.82, 38.1], [-6.98, 1.82, 36.77], [-4.97, 1.82, 35.32], [-6.97, 1.82, 33.92], [-4.97, 1.82, 32.52], [-6.97, 1.82, 31.11], [-4.97, 1.81, 29.7], [-6.97, 1.82, 28.32], [-4.98, 1.82, 26.82], [-7.0, 1.83, 25.56], [-10.98, 3.79, 38.1], [-0.97, 3.79, 36.77], [-10.98, 3.79, 35.32], [-0.97, 3.79, 33.92], [-10.98, 3.79, 32.52], [-0.97, 3.79, 31.11], [-10.98, 3.79, 29.72], [-0.98, 3.78, 28.31], [-11.0, 3.8, 26.95], [-0.94, 3.75, 25.45], [-8.98, 5.77, 38.1], [-10.98, 5.76, 36.77], [-8.98, 5.76, 35.32], [-10.98, 5.77, 33.92], [-8.98, 5.77, 32.52], [-10.98, 5.77, 31.11], [-8.98, 5.77, 29.71], [-10.99, 5.77, 28.33], [-8.98, 5.78, 26.85], [-11.02, 5.78, 25.51], [-6.98, 7.74, 38.1], [-8.98, 7.74, 36.77], [-6.98, 7.74, 35.32], [-8.98, 7.74, 33.92], [-6.97, 7.74, 32.52], [-8.98, 7.74, 31.11], [-6.97, 7.74, 29.7], [-8.97, 7.74, 28.32], [-6.99, 7.75, 26.86], [-9.04, 7.75, 25.55], [-4.97, 9.71, 38.1], [-6.98, 9.71, 36.77], [-4.97, 9.71, 35.32], [-6.97, 9.71, 33.92], [-4.97, 9.71, 32.52], [-6.97, 9.71, 31.11], [-4.97, 9.71, 29.69], [-6.96, 9.71, 28.3], [-4.93, 9.73, 26.8], [-6.94, 9.77, 25.49], [-2.97, 11.68, 38.1], [-4.97, 11.68, 36.77], [-2.97, 11.68, 35.32], [-4.97, 11.68, 33.92], [-2.97, 11.68, 32.52], [-4.97, 11.68, 31.11], [-2.97, 11.68, 29.69], [-4.95, 11.68, 28.28], [-2.96, 11.67, 26.81], [-4.96, 11.74, 25.34], [-6.98, 3.79, 38.1], [-8.98, 3.79, 36.77], [-6.98, 3.79, 35.32], [-8.98, 3.79, 33.92], [-6.97, 3.79, 32.52], [-8.98, 3.79, 31.11], [-6.97, 3.79, 29.71], [-8.97, 3.8, 28.33], [-6.97, 3.82, 26.9], [-9.01, 3.79, 25.62], [-4.97, 5.77, 38.1], [-6.98, 5.76, 36.77], [-4.97, 5.76, 35.32], [-6.97, 5.77, 33.92], [-4.97, 5.77, 32.52], [-6.97, 5.77, 31.11], [-4.97, 5.77, 29.7], [-6.99, 5.77, 28.31], [-5.01, 5.75, 26.91], [-7.03, 5.77, 25.36], [-2.97, 7.74, 38.1], [-4.97, 7.74, 36.77], [-2.97, 7.74, 35.32], [-4.97, 7.74, 33.92], [-2.97, 7.74, 32.52], [-4.97, 7.74, 31.11], [-2.98, 7.74, 29.69], [-4.97, 7.75, 28.29], [-2.97, 7.75, 26.8], [-5.06, 7.67, 25.49], [-2.97, 3.79, 38.1], [-4.97, 3.79, 36.77], [-2.97, 3.79, 35.32], [-4.97, 3.79, 33.92], [-2.97, 3.79, 32.52], [-4.97, 3.79, 31.11], [-2.98, 3.79, 29.69], [-4.97, 3.78, 28.3], [-2.97, 3.76, 26.85], [-5.0, 3.82, 25.45]], "relaxed_positions_A": [[-1.45, 7.34, 6.7], [-4.56, 10.41, 6.78], [-2.6, 6.43, 8.73], [-3.41, 11.36, 8.8], [-6.04, 8.82, 8.2], [-4.58, 1.6, 9.8], [-1.42, 4.35, 9.83], [-1.49, 10.21, 10.02], [-4.52, 7.56, 10.03], [-6.01, 0.03, 11.44], [-6.0, 5.9, 11.43], [-2.99, 2.97, 11.43], [-1.57, 7.49, 12.84], [-4.42, 10.27, 12.86], [-4.59, 4.35, 13.0], [-1.43, 1.57, 13.02], [-3.0, 5.92, 14.43], [-3.0, 0.0, 14.43], [-6.01, 8.88, 14.43], [-4.57, 1.57, 15.85], [-1.41, 4.35, 15.87], [-1.59, 10.27, 16.0], [-4.44, 7.49, 16.02], [-6.01, 0.0, 17.44], [-6.01, 5.92, 17.44], [-3.0, 2.96, 17.44], [-1.57, 7.49, 18.85], [-4.42, 10.27, 18.87], [-4.59, 4.35, 19.01], [-1.43, 1.57, 19.03], [-3.11, 6.07, 20.33], [-2.74, 11.58, 20.64], [-5.99, 8.82, 20.35], [-4.09, 0.95, 23.06], [-1.66, 4.57, 21.81], [-0.98, 10.12, 22.11], [-3.98, 8.22, 21.85], [-4.88, 9.6, 24.02], [-7.23, 7.91, 24.04], [-2.96, 3.76, 24.03], [-4.82, 5.8, 23.85], [-0.93, 1.6, 23.83], [-7.46, 7.34, 6.7], [-10.57, 10.41, 6.78], [-8.61, 6.43, 8.73], [-9.42, 11.36, 8.8], [-0.04, 8.82, 8.2], [-10.58, 1.6, 9.8], [-7.42, 4.35, 9.83], [-7.5, 10.21, 10.02], [-10.53, 7.56, 10.03], [-0.0, 0.03, 11.44], [-12.01, 5.9, 11.43], [-9.0, 2.97, 11.43], [-7.58, 7.49, 12.84], [-10.42, 10.27, 12.86], [-10.6, 4.35, 13.0], [-7.44, 1.57, 13.02], [-9.01, 5.92, 14.43], [-9.01, 0.0, 14.43], [0.0, 8.88, 14.43], [-10.58, 1.57, 15.85], [-7.42, 4.35, 15.87], [-7.6, 10.27, 16.0], [-10.44, 7.49, 16.02], [0.0, 0.0, 17.44], [0.0, 5.92, 17.44], [-9.01, 2.96, 17.44], [-7.58, 7.49, 18.85], [-10.42, 10.27, 18.87], [-10.6, 4.35, 19.01], [-7.44, 1.57, 19.03], [-9.79, 6.67, 20.39], [-8.92, 11.67, 20.35], [-11.61, 8.43, 20.43], [-9.81, 1.27, 22.24], [-7.8, 5.7, 22.44], [-8.03, 9.54, 21.75], [-10.88, 7.86, 23.91], [-10.89, 11.33, 23.87], [-1.11, 5.84, 24.09], [-7.14, 3.65, 24.12], [-10.65, 3.99, 23.88], [-7.13, 11.87, 23.91], [-0.97, 1.82, 38.13], [-2.97, 1.82, 36.81], [-0.97, 1.82, 35.35], [-2.97, 1.82, 33.96], [-0.96, 1.82, 32.55], [-2.97, 1.82, 31.14], [-0.97, 1.82, 29.72], [-2.98, 1.81, 28.27], [-0.96, 1.8, 26.89], [-2.97, 1.76, 25.32], [-0.97, 9.71, 38.13], [-2.97, 9.71, 36.81], [-0.97, 9.71, 35.35], [-2.97, 9.71, 33.96], [-0.96, 9.71, 32.55], [-2.97, 9.71, 31.14], [-0.97, 9.71, 29.72], [-2.97, 9.71, 28.29], [-0.93, 9.71, 26.87], [-2.87, 9.72, 25.48], [-10.98, 11.68, 38.13], [-0.97, 11.68, 36.81], [-10.98, 11.68, 35.35], [-0.96, 11.68, 33.96], [-10.98, 11.68, 32.55], [-0.96, 11.68, 31.14], [-10.98, 11.69, 29.72], [-0.96, 11.68, 28.32], [-10.97, 11.7, 26.86], [-0.9, 11.7, 25.52], [-8.97, 1.82, 38.13], [-10.98, 1.82, 36.81], [-8.97, 1.82, 35.35], [-10.97, 1.82, 33.96], [-8.97, 1.82, 32.55], [-10.98, 1.82, 31.14], [-8.97, 1.82, 29.72], [-10.98, 1.82, 28.33], [-8.98, 1.81, 26.87], [-11.01, 1.93, 25.46], [-0.97, 5.77, 38.13], [-2.97, 5.77, 36.81], [-0.97, 5.77, 35.35], [-2.97, 5.77, 33.96], [-0.96, 5.77, 32.55], [-2.97, 5.77, 31.14], [-0.98, 5.76, 29.72], [-2.97, 5.76, 28.31], [-0.98, 5.77, 26.88], [-3.0, 5.74, 25.52], [-10.98, 7.74, 38.13], [-0.97, 7.74, 36.81], [-10.98, 7.74, 35.35], [-0.96, 7.74, 33.96], [-10.98, 7.74, 32.55], [-0.96, 7.74, 31.14], [-10.98, 7.74, 29.73], [-0.98, 7.74, 28.34], [-10.99, 7.74, 26.97], [-0.89, 7.73, 25.51], [-8.97, 9.71, 38.13], [-10.98, 9.71, 36.81], [-8.97, 9.71, 35.35], [-10.97, 9.71, 33.96], [-8.97, 9.71, 32.55], [-10.98, 9.71, 31.14], [-8.96, 9.72, 29.72], [-10.97, 9.72, 28.35], [-8.96, 9.72, 26.86], [-10.95, 9.67, 25.57], [-6.97, 11.68, 38.13], [-8.97, 11.68, 36.81], [-6.97, 11.68, 35.35], [-8.97, 11.68, 33.96], [-6.97, 11.68, 32.55], [-8.97, 11.68, 31.14], [-6.96, 11.68, 29.71], [-8.97, 11.69, 28.33], [-6.95, 11.69, 26.9], [-8.96, 11.67, 25.53], [-4.97, 1.82, 38.13], [-6.97, 1.82, 36.81], [-4.97, 1.82, 35.35], [-6.97, 1.82, 33.96], [-4.97, 1.82, 32.55], [-6.97, 1.82, 31.14], [-4.97, 1.81, 29.71], [-6.96, 1.82, 28.33], [-4.97, 1.82, 26.8], [-7.0, 1.84, 25.55], [-10.98, 3.79, 38.13], [-0.97, 3.79, 36.81], [-10.98, 3.79, 35.35], [-0.96, 3.79, 33.96], [-10.98, 3.79, 32.55], [-0.96, 3.79, 31.14], [-10.98, 3.79, 29.73], [-0.98, 3.78, 28.32], [-10.99, 3.8, 26.94], [-0.93, 3.75, 25.43], [-8.97, 5.77, 38.13], [-10.98, 5.77, 36.81], [-8.97, 5.77, 35.35], [-10.97, 5.77, 33.96], [-8.97, 5.77, 32.55], [-10.98, 5.77, 31.14], [-8.97, 5.77, 29.72], [-10.99, 5.77, 28.34], [-8.98, 5.78, 26.87], [-11.02, 5.79, 25.51], [-6.97, 7.74, 38.13], [-8.97, 7.74, 36.81], [-6.97, 7.74, 35.35], [-8.97, 7.74, 33.96], [-6.97, 7.74, 32.55], [-8.97, 7.74, 31.14], [-6.96, 7.75, 29.72], [-8.96, 7.74, 28.34], [-6.99, 7.75, 26.85], [-9.04, 7.74, 25.56], [-4.97, 9.71, 38.13], [-6.97, 9.71, 36.81], [-4.97, 9.71, 35.35], [-6.97, 9.71, 33.96], [-4.97, 9.71, 32.55], [-6.97, 9.71, 31.14], [-4.96, 9.71, 29.7], [-6.96, 9.72, 28.31], [-4.94, 9.72, 26.79], [-6.94, 9.77, 25.46], [-2.97, 11.68, 38.13], [-4.97, 11.68, 36.81], [-2.97, 11.68, 35.35], [-4.97, 11.68, 33.96], [-2.97, 11.68, 32.55], [-4.97, 11.68, 31.14], [-2.97, 11.68, 29.7], [-4.95, 11.68, 28.27], [-2.95, 11.67, 26.81], [-4.94, 11.72, 25.32], [-6.97, 3.79, 38.13], [-8.97, 3.79, 36.81], [-6.97, 3.79, 35.35], [-8.97, 3.79, 33.96], [-6.97, 3.79, 32.55], [-8.97, 3.79, 31.14], [-6.97, 3.79, 29.72], [-8.97, 3.8, 28.34], [-6.97, 3.81, 26.89], [-9.0, 3.8, 25.61], [-4.97, 5.77, 38.13], [-6.97, 5.77, 36.81], [-4.97, 5.77, 35.35], [-6.97, 5.77, 33.96], [-4.97, 5.77, 32.55], [-6.97, 5.77, 31.14], [-4.97, 5.77, 29.71], [-6.97, 5.77, 28.31], [-5.0, 5.75, 26.9], [-7.02, 5.77, 25.36], [-2.97, 7.74, 38.13], [-4.97, 7.74, 36.81], [-2.97, 7.74, 35.35], [-4.97, 7.74, 33.96], [-2.97, 7.74, 32.55], [-4.97, 7.74, 31.14], [-2.98, 7.74, 29.71], [-4.97, 7.75, 28.29], [-2.97, 7.75, 26.81], [-5.05, 7.66, 25.47], [-2.97, 3.79, 38.13], [-4.97, 3.79, 36.81], [-2.97, 3.79, 35.35], [-4.97, 3.79, 33.96], [-2.97, 3.79, 32.55], [-4.97, 3.79, 31.14], [-2.97, 3.79, 29.71], [-4.97, 3.78, 28.31], [-2.97, 3.76, 26.84], [-5.0, 3.83, 25.43]], "largest_force_eV_per_A": 0.02}, "notes_on_the_results": {"warnings": ["The slab of ZnAl₂Te₄ carries a field, by which its levels are put 0.16 eV higher at the interface than in its middle. The values are less sure for that.", "ZnAl₂Te₄'s bare levels, and so the dipole, are those of its partly filled plane, and may be far from a real surface's. So may the line-up, where the crystals hardly bond.", "The joined cell has rearranged, moving an atom of Zn in ZnAl₂Te₄ by 2.6 Å, and another search could end elsewhere.", "The crystals have begun to react or mix, and the values include that. These atoms have lost at least half of their shortest bonds to their own crystal, and are bonded to the other: 1 Te of ZnAl₂Te₄ (from Zn to Co), 1 Al of ZnAl₂Te₄ (from Te to Co) and 2 Te of ZnAl₂Te₄ (from Al to Co).", "In the joined cell, through much of the slab of ZnAl₂Te₄, some distances between neighbours have changed by about 0.7 Å beyond any strain, so it may no longer have the structure that is named."]}, "run_times": ["structure search with the learned potential PET-MAD and D3 (264 atoms): 767 s on 16 vCPUs (AMD EPYC).", "r²SCAN+rVV10 potentials and edges of a bulk crystal in our DFT code (7 atoms): 11 s on 16 vCPUs (Intel Xeon).", "HSE06 band edges of a bulk crystal in our DFT code (7 atoms): 9 s on 16 vCPUs (AMD EPYC).", "r²SCAN+rVV10 relaxation of a slab in our DFT code, 3 runs (84 to 264 atoms): 112 to 1,146 s each on 16 vCPUs (AMD EPYC, Intel Xeon).", "r²SCAN+rVV10 single point of a slab in our DFT code (264 atoms): 945 s on 60 vCPUs (Intel Xeon).", "r²SCAN+rVV10 single point of a slab in our DFT code, 2 runs (84 to 180 atoms): 143 to 570 s each on 16 vCPUs (AMD EPYC)."]}